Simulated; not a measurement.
{"title": "Cl dissolved in Pt, between its sites and at its vacancies", "series": ["Cl in elemental metals, at vacancies", "Cl in elemental metals, between the sites", "Light impurities in Pt, at vacancies", "Light impurities in Pt, between the sites"], "method": "Plane-wave PAW DFT in VASP 6.6.1, in a neutral periodic cell of the ideal crystal, of fixed size, with no spin–orbit coupling. The supercells have no spin, though PBEsol tested the guest's main structures for a moment. The learned potentials PET-OMat-S 1.0 and PET-MAD-S 1.6 proposed structures and shaped the optimiser's steps, and give none of the values. r²SCAN relaxed them with quicker settings: a coarse 2×2×2 k-mesh, a smearing of 0.2 eV, a cutoff of 400 eV, and softer PAW datasets, some with fewer semicore shells. Those also gave the guest's force constants, by central differences with the host held still. Its final energies are single points at 500 eV, with the recommended or harder datasets, on a 5×5×5 mesh in the coarse mesh's density (Harris's energy), extrapolated from a smearing of 0.1 eV to none. For those each structure was given any symmetry that it had within 0.1 Å, and stretched to those datasets' lattice, which was relaxed at 800 eV. r²SCAN+rVV10, PBEsol and RPBE gave single points at those structures on the coarse mesh, stretched to each one's own lattice (for r²SCAN+rVV10 only to first order, by the pressure), and take r²SCAN's correction for the mesh and its force constants. Each relaxed its own gases and elements.", "search": "Each potential relaxed the guest from starts all over the crystal and within 2.8 Å of each vacancy, and shook the lowest forms. r²SCAN screened the unlike low ones by single points, and relaxed the likeliest. A lower form can be missed, and the guest meets no other defect or guest. Twenty random cases were searched again, harder and from another seed but with the same potentials. They gave no lower interstitial, and one trap that was 0.04 eV lower. ", "definitions": "A solution energy is that of putting one guest atom in the crystal, in the lowest form found, and is positive where that costs energy. It's static unless it has the zero-point energies, of the guest and the gas alone. At a vacancy the guest may take the empty site or lie beside it, and the removed atom joins the host. A binding energy is that gained when an interstitial guest meets a vacancy that is already there. A solubility is the guests per host atom in equilibrium with 1 bar of each named gas, for an ideal gas and guests that don't meet. Above about −2 it only says how far the guest's activity must fall for the solution to be dilute, and any compound that the guest forms with the host would cap it. Values at a temperature count the guest's own harmonic vibrations and its equivalent places, but not the host's vibrations, expansion, melting or changes of phase, which can be worth a decade or two. A relaxation volume is the defect's swelling of the crystal at a fixed shape: the rise in the cell's pressure times its volume, over the bulk modulus for an even scaling of the perfect crystal. A free crystal's can differ much where the crystal is anisotropic or its atoms shift under pressure, and a small one even in sign. The strain energy is roughly what the even swelling would release, and hasn't been taken off.", "known_errors": "We found no sound measurement for this sort of guest and host, so these values are unchecked. In tests, a still finer mesh moved solution and binding energies by up to 0.07 eV (6%) in eight cases, harder datasets at 600 eV by up to 0.04 eV (1%) in six, and a self-consistent density moved five solution energies by up to 0.03 eV (1%). Seventeen metals' vacancies were within 3% of a second program's. The fine mesh's own correction can be 0.6 eV (20 to 60%), so the other methods, which borrow it, aren't wholly independent. The cell's size wasn't tested. Relaxation volumes come from the coarse mesh, and were up to 12% off for five interstitials, and probably about 20% for copper's vacancy, though one doubtful test gave 50%.", "doubts": ["In tests with spin in another program, r²SCAN gave this crystal moments, alone or around a vacancy, which are probably an error of that functional. These runs leave them out.", "Some of these results are doubtful; see the notes after them."], "host": {"name": "Pt", "structure": "face-centred cubic", "space_group": "Fm-3m (225)", "r²SCAN lattice constants, Å": [3.944, 3.944, 3.944], "r²SCAN bulk modulus, under a uniform stretch with no relaxation, GPa": 271, "supercell": "108 sites, about 12 Å or more from their images"}, "forms": {"as an interstitial": {"solution energy, eV": {"from Cl₂ gas": {"static": {"r²SCAN": 5.26, "r²SCAN+rVV10": 5.25, "PBEsol": 5.43, "RPBE": 5.32}, "with zero-point energies": {"r²SCAN": 5.31, "r²SCAN+rVV10": 5.31, "PBEsol": 5.49, "RPBE": 5.38}}, "from HCl, leaving H₂": {"static": {"r²SCAN": 6.23, "r²SCAN+rVV10": 6.22, "PBEsol": 6.36, "RPBE": 6.23}, "with zero-point energies": {"r²SCAN": 6.26, "r²SCAN+rVV10": 6.25, "PBEsol": 6.39, "RPBE": 6.26}}}, "agreement": "r²SCAN, r²SCAN+rVV10, PBEsol and RPBE put the static solution energy from Cl₂ gas from 5.25 to 5.43 eV, a spread of 3% of r²SCAN's value.", "log₁₀ of the solubility in this form": {"under Cl₂": {"100 °C": {"r²SCAN": -76.4, "r²SCAN+rVV10": -76.3, "PBEsol": -78.7, "RPBE": -77.3}, "400 °C": {"r²SCAN": -44.5, "r²SCAN+rVV10": -44.4, "PBEsol": -45.8, "RPBE": -45.0}, "800 °C": {"r²SCAN": -29.6, "r²SCAN+rVV10": -29.6, "PBEsol": -30.4, "RPBE": -30.0}}, "under HCl and H₂": {"100 °C": {"r²SCAN": -89.7, "r²SCAN+rVV10": -89.5, "PBEsol": -91.5, "RPBE": -89.7}, "400 °C": {"r²SCAN": -52.1, "r²SCAN+rVV10": -52.0, "PBEsol": -53.0, "RPBE": -52.1}, "800 °C": {"r²SCAN": -34.5, "r²SCAN+rVV10": -34.5, "PBEsol": -35.2, "RPBE": -34.5}}}, "r²SCAN's lowest form": {"form": "The guest lies 1.71 Å from the nearest site, which is one of Pt.", "guest's nearest atoms' distances, Å": {"Pt": [2.15, 2.15, 2.15, 2.15]}, "guest's Bader charge, e": -0.16, "guest's Bader volume, Å³": 11.4, "quanta of the guest's vibrations, meV": [50, 50, 50], "relaxation volume, Å³": 25.7, "strain energy of the fixed cell, eV": 0.34, "atoms around the guest (x y z from it, Å)": "Pt -1.24 -1.24 1.24; Pt 1.24 -1.24 -1.24; Pt -1.24 1.24 -1.24; Pt 1.24 1.24 1.24; Pt -0.98 -2.97 -0.98; Pt 0.98 -2.97 0.98; Pt -2.97 -0.98 -0.98; Pt -0.98 -0.98 -2.97; Pt 0.98 -0.98 2.97; Pt 2.97 -0.98 0.98; Pt -2.97 0.98 0.98; Pt -0.98 0.98 2.97; Pt 0.98 0.98 -2.97; Pt 2.97 0.98 -0.98; Pt -0.98 2.97 0.98; Pt 0.98 2.97 -0.98"}}, "at a vacancy": {"lone vacancy's formation energy, eV": {"r²SCAN": 0.59, "r²SCAN+rVV10": 0.74, "PBEsol": 0.83, "RPBE": 0.54}, "solution energy, with the making of the vacancy, eV": {"from Cl₂ gas": {"static": {"r²SCAN": 2.59, "r²SCAN+rVV10": 2.5, "PBEsol": 2.58, "RPBE": 2.84}, "with zero-point energies": {"r²SCAN": 2.61, "r²SCAN+rVV10": 2.52, "PBEsol": 2.6, "RPBE": 2.86}}, "from HCl, leaving H₂": {"static": {"r²SCAN": 3.57, "r²SCAN+rVV10": 3.47, "PBEsol": 3.52, "RPBE": 3.75}, "with zero-point energies": {"r²SCAN": 3.55, "r²SCAN+rVV10": 3.46, "PBEsol": 3.51, "RPBE": 3.74}}}, "binding energy, eV": {"static": {"r²SCAN": 3.25, "r²SCAN+rVV10": 3.48, "PBEsol": 3.68, "RPBE": 3.02}, "with zero-point energies": {"r²SCAN": 3.29, "r²SCAN+rVV10": 3.52, "PBEsol": 3.72, "RPBE": 3.06}}, "agreement": "r²SCAN, r²SCAN+rVV10, PBEsol and RPBE put the static binding energy from 3.02 to 3.68 eV, a spread of 20% of r²SCAN's value.", "log₁₀ of the vacancies per host atom that would trap half of the guests": {"100 °C": {"r²SCAN": -45.6, "r²SCAN+rVV10": -48.7, "PBEsol": -51.3, "RPBE": -42.4}, "400 °C": {"r²SCAN": -25.9, "r²SCAN+rVV10": -27.7, "PBEsol": -29.1, "RPBE": -24.2}, "800 °C": {"r²SCAN": -16.8, "r²SCAN+rVV10": -17.9, "PBEsol": -18.8, "RPBE": -15.7}}, "log₁₀ of the solubility in this form, with vacancies in equilibrium": {"under Cl₂": {"100 °C": {"r²SCAN": -38.7, "r²SCAN+rVV10": -37.6, "PBEsol": -38.6, "RPBE": -42.1}, "400 °C": {"r²SCAN": -23.0, "r²SCAN+rVV10": -22.3, "PBEsol": -22.9, "RPBE": -24.8}, "800 °C": {"r²SCAN": -15.6, "r²SCAN+rVV10": -15.2, "PBEsol": -15.5, "RPBE": -16.7}}, "under HCl and H₂": {"100 °C": {"r²SCAN": -52.0, "r²SCAN+rVV10": -50.8, "PBEsol": -51.4, "RPBE": -54.5}, "400 °C": {"r²SCAN": -30.5, "r²SCAN+rVV10": -29.8, "PBEsol": -30.2, "RPBE": -31.9}, "800 °C": {"r²SCAN": -20.5, "r²SCAN+rVV10": -20.0, "PBEsol": -20.2, "RPBE": -21.3}}}, "in r²SCAN": {"form": "The guest lies 0.71 Å from the nearest site, which is one of Pt. Site with no atom of its own within 0.7 Å: Pt (0.7 Å from the guest).", "guest's nearest atoms' distances, Å": {"Pt": [2.38, 2.38, 2.38, 2.92, 2.92, 2.92, 2.92, 2.92, 2.92]}, "guest's Bader charge, e": -0.24, "guest's Bader volume, Å³": 13.8, "quanta of the guest's vibrations, meV": [23, 23, 27], "relaxation volume, Å³": 5.5, "strain energy of the fixed cell, eV": 0.02, "atoms around the guest (x y z from it, Å)": "Pt -1.65 0.48 1.65; Pt 0.48 -1.65 1.65; Pt -1.65 -1.65 -0.48; Pt 2.41 0.41 1.59; Pt -1.59 0.41 -2.41; Pt 0.41 2.41 1.59; Pt -1.59 2.41 -0.41; Pt 0.41 -1.59 -2.41; Pt 2.41 -1.59 -0.41; Pt 2.33 0.39 -2.33; Pt 0.39 2.33 -2.33; Pt 2.33 2.33 -0.39"}}}, "notes_on_the_results": {"doubts": ["The fixed cell holds 0.34 eV of strain with the lowest interstitial, and in a larger one its energy would probably be lower by half of that or more."]}, "run_times": ["a perfect crystal, relaxed in r²SCAN in VASP, 3 runs (1 atoms): 50 to 105 s each on 32 vCPUs (AMD EPYC).", "a perfect crystal, relaxed in PBEsol in VASP, 2 runs (1 atoms): 38 to 56 s each on 32 vCPUs (AMD EPYC).", "a perfect crystal, relaxed in RPBE in VASP, 2 runs (1 atoms): 44 to 72 s each on 32 vCPUs (AMD EPYC).", "a perfect crystal, relaxed in r²SCAN+rVV10 in VASP, 2 runs (1 atoms): 81 to 87 s each on 32 vCPUs (AMD EPYC).", "a reference gas, relaxed in r²SCAN in VASP, with its vibrations, 3 runs (2 atoms): 197 to 272 s each on 16 vCPUs (AMD EPYC).", "a reference gas, relaxed in PBEsol in VASP, with its vibrations, 3 runs (2 atoms): 118 to 195 s each on 16 vCPUs (AMD EPYC).", "a reference gas, relaxed in RPBE in VASP, with its vibrations, 3 runs (2 atoms): 90 to 118 s each on 16 vCPUs (AMD EPYC).", "a reference gas, relaxed in r²SCAN+rVV10 in VASP, with its vibrations, 3 runs (2 atoms): 550 to 918 s each on 16 vCPUs (AMD EPYC).", "single points in r²SCAN and r²SCAN+rVV10 in VASP, with Bader charges by critic2, and r²SCAN's levels on the fine mesh, 5 runs (107 to 109 atoms): 2,208 to 4,585 s each on 32 vCPUs (AMD EPYC).", "a PBEsol single point in VASP, on the coarse mesh, 5 runs (107 to 109 atoms): 639 to 1,043 s each on 16 vCPUs (AMD EPYC, Intel Xeon).", "a RPBE single point in VASP, on the coarse mesh, 5 runs (107 to 109 atoms): 695 to 1,341 s each on 16 vCPUs (AMD EPYC).", "a search for forms and paths with the learned potential PET-OMat-S 1.0, which only proposes structures (109 atoms): 482 s on 8 vCPUs (AMD EPYC).", "a search for forms and paths with the learned potential PET-MAD-S 1.6, which only proposes structures (109 atoms): 726 s on 8 vCPUs (AMD EPYC).", "the choice of the next runs, with any further paths from the learned potential PET-OMat-S 1.0, 3 runs: 2 s each on 4 vCPUs (AMD EPYC).", "a r²SCAN single point in VASP, to screen a proposed structure, 9 runs (107 to 109 atoms): 921 to 1,694 s each on 16 vCPUs (AMD EPYC, Intel Xeon).", "a r²SCAN relaxation in VASP, with the guest's force constants, 4 runs (108 to 109 atoms): 2,393 to 5,558 s each on 32 vCPUs (AMD EPYC, Intel Xeon).", "a r²SCAN search for a saddle in VASP, with the guest's force constants and a descent to its ends (109 atoms): 7,220 s on 32 vCPUs (AMD EPYC).", "PBEsol single points in VASP, with and without spin, 3 runs (108 to 109 atoms): 1,608 to 2,247 s each on 16 vCPUs (AMD EPYC).", "a search for single sites' forms with the learned potential PET-MAD-S 1.6, which only proposes structures (107 atoms): 310 s on 4 vCPUs (AMD EPYC).", "a search for single sites' forms with the learned potential PET-OMat-S 1.0, which only proposes structures (107 atoms): 157 s on 4 vCPUs (AMD EPYC).", "a r²SCAN relaxation in VASP (107 atoms): 834 s on 32 vCPUs (Intel Xeon).", "a search for the guest's forms at a vacancy with the learned potential PET-OMat-S 1.0, which only proposes structures (108 atoms): 195 s on 8 vCPUs (AMD EPYC).", "a search for the guest's forms at a vacancy with the learned potential PET-MAD-S 1.6, which only proposes structures (108 atoms): 341 s on 8 vCPUs (AMD EPYC)."]}